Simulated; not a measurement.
{"material": "Cmc2₁ Ge₂ON₂(110) on C2/m As₂Te₃(001)", "family": "junctions of semiconductors and insulators", "design": {"substrate": "As2Te3", "film": "Ge2ON2", "fit": 1}, "method": "One abrupt interface between two stoichiometric slabs in vacuum, at 0 K, with the film strained to the substrate. Indices are on the axes of each space group's standard setting. Each crystal was relaxed beforehand in r²SCAN+rVV10 in VASP. The learned potential PET-MAD ranked its faces and endings, and with D3 chose the arrangement, and but for magnetic metals and some other magnets set the film's thinning and inner displacements and each slab's far face, which DFT holds as they are. r²SCAN+rVV10 in our DFT code (PAW, 480 eV, dipole correction) relaxed up to 6 Å on each side of the interface, and the same atoms of each slab alone, for up to three pairs of endings. The values are those of the pair with the highest work of separation less the cost of its two cuts, which is the potential's less what the bare slabs gain in DFT. Band edges are those of the unstrained bulk crystals in HSE06, plus any spin–orbit shift from r²SCAN in VASP, lined up by the atoms' potentials in each slab's middle, and followed to the interface along any field there.", "check_against_measurements": {"summary": "The valence offsets were compared with published measurements on 103 pairs, whatever face was measured, and the conduction offsets on 40, many of them derived from measured gaps. They were 0.91 and 0.93 eV off (root mean square). Half of the valence offsets were within 0.38 eV, but 19 missed by over 1 eV, and the worst by 3.9 eV. Sorted afterwards, those with a face that is said to be made neutral by a partly filled plane, or with a warning of a field, did no better than predicting no change, and those with a gap of over 6 eV were about 1.2 eV off. The work and the dipole are unchecked. About a fifth of the library was added after this comparison: most of its magnets, ordered alloys and semimetals, every crystal of over 24 atoms, and those with Pr, Nd or a noble gas.", "properties": {"valence offset": {"bar": "missed, with a mean error in a change of 0.92 eV, against a bar of 0.35 and 1.76 for predicting no change", "least_change_taken_as_resolved": "0.95 eV"}, "conduction offset": {"bar": "missed, with a mean error in a change of 0.70 eV, against a bar of 0.35 and 1.42 for predicting no change", "least_change_taken_as_resolved": "0.95 eV"}}}, "known_limit": "Our DFT code often warns that a k-mesh, which is shifted off Γ, lacks the crystal's symmetry. For 107 bulk crystals with that warning, the HSE06 gaps were within 0.1 eV of VASP's. Its effect on the slabs is untested.", "warnings": ["Spin–orbit coupling may close or invert As₂Te₃'s gap, which these edges don't allow for, so they may be out by a few tenths of an eV.", "Nothing tests how far the two crystals would react in time, or whether this interface could be grown. Other faces, endings or oxygen contents can give very different values."], "substrate": {"formula": "As2Te3", "space_group": "C2/m", "lattice_lengths_A": [14.653, 4.022, 10.022], "face": "(001)", "cells_in_the_ending": 1, "outer_planes_before_relaxing": "As, Te at 1.0 Å, Te at 1.5 Å, As at 3.0 Å", "on_the_relaxed_bare_face": "each element's outermost atom lies at a depth of 0.0 Å for As and 0.8 Å for Te", "hse06_gap_eV": 0.67, "r2scan_rvv10_gap_without_spin_orbit_coupling_eV": 0.57, "spin_orbit_coupling_included": true, "bare_ionisation_energy_eV": 4.89, "bare_electron_affinity_eV": 4.22}, "film": {"formula": "Ge2ON2", "space_group": "Cmc2_1", "lattice_lengths_A": [9.301, 5.747, 5.109], "face": "(110)", "cells_in_the_ending": 1, "outer_planes_before_relaxing": "GeN, O at 0.4 Å, GeN at 1.4 Å, GeN at 1.9 Å", "on_the_relaxed_bare_face": "each element's outermost atom lies at a depth of 0.0 Å for N, 0.4 Å for Ge and 0.5 Å for O", "note": "The lattice lengths are the unstrained crystal's, and the bare levels the strained film's.", "hse06_gap_eV": 4.46, "r2scan_rvv10_gap_without_spin_orbit_coupling_eV": 3.38, "spin_orbit_coupling_included": true, "bare_ionisation_energy_eV": 8.0, "bare_electron_affinity_eV": 3.54}, "fit": "3 cells of Ge₂ON₂(110) on 3 of As₂Te₃(001), with [1-1-2] along [1-10], in 88.4 Å² and 210 atoms; the film is strained by +4.1% and +1.3% in the plane and −1.2% along its normal", "values": {"valence_offset_eV": -1.98, "conduction_offset_eV": 1.81, "work_of_separation_J_per_m2": 0.69, "shortest_distance_across_A": 1.85, "interface_dipole_eV": 1.13, "alignment": "straddling (type I), with the lower conduction edge in As₂Te₃ and the higher valence edge in As₂Te₃"}, "standard_errors": {}, "definitions": {"valence_offset_eV": "The film's valence edge less the substrate's.", "conduction_offset_eV": "The film's conduction edge less the substrate's.", "work_of_separation_J_per_m2": "The energy to part the interface into two relaxed slabs, with the film still strained.", "shortest_distance_across_A": "The shortest distance between an atom of the substrate and one of the film.", "interface_dipole_eV": "How far joining raises the film's levels against the substrate's, from where a common vacuum level puts them."}, "search": ["the learned potential PET-MAD, with D3's dispersion, relaxed 32 placings, and has a work of separation of 0.72 J/m² for this one", "As₂Te₃ ends, before relaxing and in one cell of its face, in As, Te at 1.0 Å, Te at 1.5 Å, As at 3.0 Å", "Ge₂ON₂ ends, before relaxing and in one cell of its face, in GeN, O at 0.4 Å, GeN at 1.4 Å, GeN at 1.9 Å"], "other_endings": [], "bonding": "shortest distance across 1.85 Å (N–As, the film's atom first); contacts within 1.17 times their covalent radii and 0.7 Å of both atoms' shortest: N–As 2.3 per nm² at 1.85–1.90 Å, Ge–As 1.1 per nm² at 2.49 Å, Ge–Te 2.3 per nm² at 2.66 Å", "structure": {"cell_A": [[2.011, 7.327, 0.0], [-12.065, 0.0, 0.0], [0.0, 0.0, 61.44]], "symbols": "As Te Te As Te Te As Te Te As As Te Te As Te Te As Te Te As As Te Te As Te Te As Te Te As As Te Te As Te Te As Te Te As As Te Te As Te Te As Te Te As As Te Te As Te Te As Te Te As As Te Te As Te Te As Te Te As As Te Te As Te Te As Te Te As As Te Te As Te Te As Te Te As N Ge O N Ge Ge N O Ge N N Ge O N Ge Ge N O Ge N N Ge O N Ge Ge N O Ge N N Ge O N Ge Ge N O Ge N N Ge O N Ge Ge N O Ge N N Ge O N Ge Ge N O Ge N N Ge O N Ge Ge N O Ge N N Ge O N Ge Ge N O Ge N N Ge O N Ge Ge N O Ge N N Ge O N Ge Ge N O Ge N N Ge O N Ge Ge N O Ge N N Ge O N Ge Ge N O Ge N", "substrate_atoms": 90, "positions_from_the_learned_potential_A": [[-6.02, 6.98, 6.76], [-8.04, 2.1, 7.6], [-8.03, 5.91, 8.2], [-6.04, 1.3, 9.57], [-6.03, 3.81, 10.67], [-8.04, 0.3, 11.33], [-8.04, 2.82, 12.42], [-8.04, 5.44, 13.88], [-6.03, 1.92, 14.35], [-6.03, 4.35, 15.38], [-8.04, 0.54, 16.63], [-8.04, 2.98, 17.66], [-8.04, 6.78, 18.13], [-6.03, 2.07, 19.59], [-6.03, 4.61, 20.68], [-8.04, 1.1, 21.33], [-8.04, 3.63, 22.41], [-8.04, 6.25, 23.87], [-6.03, 2.73, 24.34], [-6.03, 5.16, 25.37], [-8.04, 1.35, 26.62], [-8.04, 3.79, 27.65], [-6.03, 0.26, 28.12], [-6.03, 2.88, 29.58], [-5.94, 5.4, 30.68], [-8.13, 2.04, 31.44], [-8.29, 4.54, 32.49], [-9.64, 0.12, 34.45], [-5.87, 3.66, 34.63], [-5.38, 6.32, 35.2], [-2.0, 6.98, 6.76], [-4.02, 2.1, 7.6], [-4.01, 5.91, 8.2], [-2.01, 1.3, 9.57], [-2.01, 3.81, 10.67], [-4.02, 0.3, 11.33], [-4.02, 2.82, 12.42], [-4.02, 5.44, 13.88], [-2.01, 1.92, 14.35], [-2.01, 4.35, 15.38], [-4.02, 0.54, 16.63], [-4.02, 2.98, 17.66], [-4.02, 6.78, 18.13], [-2.01, 2.07, 19.59], [-2.01, 4.61, 20.68], [-4.02, 1.1, 21.33], [-4.02, 3.63, 22.41], [-4.02, 6.25, 23.87], [-2.01, 2.73, 24.34], [-2.01, 5.16, 25.37], [-4.02, 1.35, 26.62], [-4.02, 3.79, 27.65], [-2.01, 0.26, 28.12], [-2.01, 2.88, 29.58], [-1.97, 5.35, 30.64], [-4.03, 1.86, 31.17], [-3.91, 4.41, 32.34], [-4.02, 7.16, 33.19], [-1.9, 3.05, 34.19], [-2.5, 5.06, 35.72], [-10.04, 6.98, 6.76], [0.0, 2.1, 7.6], [0.01, 5.91, 8.2], [-10.06, 1.3, 9.57], [-10.05, 3.81, 10.67], [-0.0, 0.3, 11.33], [-0.0, 2.82, 12.42], [-0.0, 5.44, 13.88], [-10.05, 1.92, 14.35], [-10.05, 4.35, 15.38], [-0.0, 0.54, 16.63], [-0.0, 2.98, 17.66], [0.0, 6.78, 18.13], [-10.05, 2.07, 19.59], [-10.05, 4.61, 20.68], [-0.0, 1.1, 21.33], [-0.0, 3.63, 22.41], [-0.0, 6.25, 23.87], [-10.05, 2.73, 24.34], [-10.05, 5.16, 25.37], [-0.0, 1.35, 26.62], [-0.0, 3.79, 27.65], [-10.05, 0.26, 28.12], [-10.05, 2.88, 29.58], [-10.05, 5.43, 30.69], [0.03, 1.82, 31.24], [-0.07, 4.44, 32.63], [-0.63, 6.92, 33.72], [-10.1, 3.97, 34.61], [1.55, 6.59, 35.19], [-6.39, 4.01, 54.68], [-7.99, 3.56, 54.23], [-9.36, 4.62, 54.26], [-8.34, 1.95, 53.52], [-5.37, 3.75, 53.24], [-9.54, 5.87, 53.0], [-5.32, 1.96, 52.71], [-6.13, 4.6, 51.85], [-6.72, 6.22, 51.52], [-9.98, 4.95, 51.48], [-7.58, 6.06, 49.9], [-9.35, 5.55, 49.86], [-7.77, 1.98, 49.44], [-9.54, 4.15, 48.68], [-6.55, 5.93, 48.38], [-8.06, 3.16, 48.18], [-6.54, 4.17, 47.87], [-7.41, 6.8, 47.11], [-5.26, 3.55, 46.7], [-8.51, 2.26, 46.65], [-6.1, 3.37, 45.07], [-7.87, 2.85, 45.03], [-8.97, 4.16, 44.61], [-8.06, 1.45, 43.85], [-5.07, 3.23, 43.55], [-9.26, 5.35, 43.35], [-7.74, 6.35, 43.04], [-5.92, 4.1, 42.28], [-6.46, 5.73, 41.86], [-9.74, 4.48, 41.8], [-7.33, 5.53, 40.26], [-9.1, 5.02, 40.16], [-7.48, 1.58, 39.9], [-9.27, 3.6, 38.98], [-6.3, 5.4, 38.76], [-7.76, 2.6, 38.46], [-6.2, 3.64, 38.24], [-7.28, 6.22, 37.53], [-4.89, 3.12, 37.05], [-8.1, 1.65, 37.01], [-11.09, 1.57, 54.68], [-0.62, 1.12, 54.23], [-1.99, 2.18, 54.26], [1.04, 6.84, 53.52], [-10.06, 1.31, 53.24], [-2.17, 3.43, 53.0], [-8.0, 6.84, 52.71], [-10.82, 2.16, 51.85], [0.65, 3.78, 51.52], [-2.61, 2.51, 51.48], [-0.21, 3.62, 49.9], [-1.98, 3.1, 49.86], [1.62, 6.86, 49.44], [-2.17, 1.71, 48.68], [0.82, 3.49, 48.38], [-0.68, 0.72, 48.18], [-11.23, 1.72, 47.87], [-0.03, 4.36, 47.11], [-9.95, 1.11, 46.7], [0.87, 7.14, 46.65], [-10.79, 0.92, 45.07], [-0.5, 0.4, 45.03], [-1.59, 1.72, 44.61], [1.32, 6.33, 43.85], [-9.76, 0.79, 43.55], [-1.88, 2.91, 43.35], [-0.36, 3.91, 43.04], [-10.62, 1.66, 42.28], [-11.15, 3.29, 41.86], [-2.3, 1.95, 41.84], [0.1, 3.04, 40.24], [-1.68, 2.56, 40.22], [-10.18, 6.32, 39.64], [-1.9, 1.21, 38.97], [-10.96, 2.92, 38.69], [-0.46, 0.18, 38.38], [-11.02, 1.19, 38.01], [0.13, 3.81, 37.51], [-9.52, 0.61, 37.05], [0.85, 6.58, 36.91], [-1.7, 6.46, 54.68], [-3.3, 6.0, 54.23], [-4.67, 7.06, 54.26], [-3.65, 4.4, 53.52], [-0.68, 6.2, 53.24], [-6.86, 0.99, 53.0], [-0.63, 4.4, 52.71], [-1.44, 7.04, 51.85], [-4.04, 1.34, 51.52], [-7.3, 0.07, 51.48], [-4.9, 1.18, 49.9], [-6.67, 0.66, 49.86], [-3.07, 4.42, 49.44], [-4.85, 6.59, 48.68], [-3.87, 1.05, 48.38], [-3.37, 5.61, 48.18], [-1.84, 6.61, 47.87], [-4.73, 1.92, 47.11], [-0.56, 5.99, 46.7], [-3.82, 4.7, 46.65], [-1.41, 5.81, 45.07], [-3.18, 5.29, 45.03], [-4.27, 6.6, 44.61], [-3.37, 3.89, 43.85], [-0.38, 5.68, 43.55], [-6.58, 0.47, 43.35], [-5.05, 1.47, 43.04], [-1.23, 6.55, 42.28], [-3.78, 0.85, 41.86], [-5.02, 6.88, 41.83], [-4.65, 0.76, 40.25], [-6.43, 0.23, 40.23], [-2.82, 3.9, 39.98], [-4.62, 6.12, 39.08], [-3.63, 0.6, 38.73], [-3.12, 5.11, 38.75], [-1.59, 6.11, 38.48], [-4.47, 1.42, 37.38], [-0.54, 5.39, 37.16], [-3.39, 4.18, 37.19]], "relaxed_positions_A": [[-6.02, 6.98, 6.76], [-8.04, 2.1, 7.6], [-8.03, 5.91, 8.2], [-6.04, 1.3, 9.57], [-6.03, 3.81, 10.67], [-8.04, 0.3, 11.33], [-8.04, 2.82, 12.42], [-8.04, 5.44, 13.88], [-6.03, 1.92, 14.35], [-6.03, 4.35, 15.38], [-8.04, 0.54, 16.63], [-8.04, 2.98, 17.66], [-8.04, 6.78, 18.13], [-6.03, 2.07, 19.59], [-6.03, 4.61, 20.68], [-8.04, 1.1, 21.33], [-8.04, 3.63, 22.41], [-8.04, 6.25, 23.87], [-6.03, 2.73, 24.34], [-6.03, 5.16, 25.37], [-8.04, 1.35, 26.62], [-8.04, 3.79, 27.65], [-6.03, 0.26, 28.12], [-6.03, 2.88, 29.58], [-5.98, 5.4, 30.68], [-8.1, 2.01, 31.45], [-8.28, 4.49, 32.52], [-9.74, 0.03, 34.52], [-5.83, 3.62, 34.64], [-5.38, 6.23, 35.28], [-2.0, 6.98, 6.76], [-4.02, 2.1, 7.6], [-4.01, 5.91, 8.2], [-2.01, 1.3, 9.57], [-2.01, 3.81, 10.67], [-4.02, 0.3, 11.33], [-4.02, 2.82, 12.42], [-4.02, 5.44, 13.88], [-2.01, 1.92, 14.35], [-2.01, 4.35, 15.38], [-4.02, 0.54, 16.63], [-4.02, 2.98, 17.66], [-4.02, 6.78, 18.13], [-2.01, 2.07, 19.59], [-2.01, 4.61, 20.68], [-4.02, 1.1, 21.33], [-4.02, 3.63, 22.41], [-4.02, 6.25, 23.87], [-2.01, 2.73, 24.34], [-2.01, 5.16, 25.37], [-4.02, 1.35, 26.62], [-4.02, 3.79, 27.65], [-2.01, 0.26, 28.12], [-2.01, 2.88, 29.58], [-1.97, 5.38, 30.63], [-4.04, 1.95, 31.23], [-3.93, 4.47, 32.28], [-3.95, 7.3, 33.37], [-1.89, 2.98, 34.18], [-2.56, 4.98, 35.72], [-10.04, 6.98, 6.76], [0.0, 2.1, 7.6], [0.01, 5.91, 8.2], [-10.06, 1.3, 9.57], [-10.05, 3.81, 10.67], [-0.0, 0.3, 11.33], [0.0, 2.82, 12.42], [0.0, 5.44, 13.88], [-10.05, 1.92, 14.35], [-10.05, 4.35, 15.38], [0.0, 0.54, 16.63], [0.0, 2.98, 17.66], [0.0, 6.78, 18.13], [-10.05, 2.07, 19.59], [-10.05, 4.61, 20.68], [0.0, 1.1, 21.33], [0.0, 3.63, 22.41], [0.0, 6.25, 23.87], [-10.05, 2.73, 24.34], [-10.05, 5.16, 25.37], [0.0, 1.35, 26.62], [0.0, 3.79, 27.65], [-10.05, 0.26, 28.12], [-10.05, 2.88, 29.58], [-10.04, 5.42, 30.72], [0.05, 1.84, 31.27], [-0.11, 4.39, 32.61], [-0.76, 6.95, 33.7], [-10.13, 3.92, 34.59], [1.5, 6.53, 35.13], [-6.41, 4.04, 54.69], [-8.0, 3.58, 54.23], [-9.38, 4.64, 54.27], [-8.36, 1.98, 53.53], [-5.39, 3.78, 53.24], [-9.56, 5.9, 53.0], [-5.34, 1.98, 52.72], [-6.15, 4.62, 51.86], [-6.74, 6.25, 51.53], [-10.0, 4.97, 51.49], [-7.6, 6.09, 49.91], [-9.37, 5.57, 49.87], [-7.78, 2.0, 49.45], [-9.56, 4.17, 48.69], [-6.57, 5.96, 48.39], [-8.07, 3.19, 48.18], [-6.55, 4.19, 47.88], [-7.42, 6.83, 47.11], [-5.27, 3.57, 46.7], [-8.53, 2.28, 46.66], [-6.12, 3.39, 45.08], [-7.89, 2.87, 45.04], [-8.98, 4.19, 44.62], [-8.08, 1.47, 43.86], [-5.09, 3.26, 43.56], [-9.27, 5.37, 43.35], [-7.75, 6.38, 43.05], [-5.94, 4.13, 42.28], [-6.47, 5.76, 41.87], [-9.76, 4.5, 41.8], [-7.34, 5.54, 40.27], [-9.11, 5.03, 40.16], [-7.51, 1.57, 39.89], [-9.28, 3.62, 38.98], [-6.3, 5.4, 38.77], [-7.77, 2.61, 38.46], [-6.21, 3.64, 38.25], [-7.3, 6.21, 37.56], [-4.91, 3.09, 37.07], [-8.11, 1.66, 36.99], [-11.1, 1.6, 54.69], [-0.63, 1.14, 54.23], [-2.01, 2.2, 54.27], [1.03, 6.86, 53.53], [-10.08, 1.34, 53.24], [-2.18, 3.46, 53.0], [-8.02, 6.87, 52.72], [-10.84, 2.18, 51.86], [0.63, 3.8, 51.53], [-2.63, 2.53, 51.49], [-0.22, 3.65, 49.91], [-2.0, 3.13, 49.87], [1.6, 6.88, 49.45], [-2.18, 1.73, 48.69], [0.8, 3.51, 48.39], [-0.7, 0.75, 48.18], [-11.24, 1.75, 47.88], [-0.05, 4.38, 47.11], [-9.96, 1.13, 46.7], [0.86, 7.17, 46.66], [-10.81, 0.95, 45.08], [-0.52, 0.43, 45.04], [-1.61, 1.74, 44.62], [1.31, 6.36, 43.86], [-9.78, 0.82, 43.56], [-1.9, 2.93, 43.35], [-0.38, 3.93, 43.05], [-10.63, 1.68, 42.28], [-11.16, 3.32, 41.87], [-2.31, 1.96, 41.84], [0.09, 3.05, 40.24], [-1.68, 2.56, 40.22], [-10.21, 6.31, 39.62], [-1.91, 1.21, 38.96], [-10.97, 2.93, 38.69], [-0.47, 0.18, 38.37], [-11.03, 1.2, 38.02], [0.11, 3.8, 37.5], [-9.52, 0.61, 37.11], [0.88, 6.57, 36.87], [-1.72, 6.48, 54.69], [-3.31, 6.03, 54.23], [-4.69, 7.08, 54.27], [-3.66, 4.42, 53.53], [-0.69, 6.22, 53.24], [-6.88, 1.01, 53.0], [-0.64, 4.42, 52.72], [-1.46, 7.06, 51.86], [-4.06, 1.36, 51.53], [-7.32, 0.09, 51.49], [-4.92, 1.2, 49.91], [-6.69, 0.69, 49.87], [-3.09, 4.44, 49.45], [-4.87, 6.61, 48.69], [-3.89, 1.07, 48.39], [-3.38, 5.63, 48.18], [-1.86, 6.63, 47.88], [-4.74, 1.94, 47.11], [-0.58, 6.01, 46.7], [-3.84, 4.72, 46.66], [-1.42, 5.83, 45.08], [-3.2, 5.31, 45.04], [-4.29, 6.63, 44.62], [-3.38, 3.92, 43.86], [-0.4, 5.7, 43.56], [-6.59, 0.49, 43.35], [-5.07, 1.49, 43.05], [-1.25, 6.57, 42.28], [-3.79, 0.87, 41.87], [-5.03, 6.91, 41.83], [-4.66, 0.76, 40.25], [-6.43, 0.23, 40.23], [-2.83, 3.89, 39.99], [-4.61, 6.11, 39.08], [-3.64, 0.59, 38.74], [-3.11, 5.1, 38.75], [-1.59, 6.11, 38.47], [-4.5, 1.39, 37.38], [-0.55, 5.38, 37.14], [-3.38, 4.13, 37.21]], "largest_force_eV_per_A": 0.045}, "run_times": ["structure search with the learned potential PET-MAD and D3 (210 atoms): 427 s on 16 vCPUs (AMD EPYC).", "r²SCAN+rVV10 potentials and edges of a bulk crystal in our DFT code, 2 runs (10 atoms): 5 to 6 s each on 16 vCPUs (AMD EPYC).", "HSE06 band edges of a bulk crystal in our DFT code, 2 runs (10 atoms): 19 to 33 s each on 16 vCPUs (AMD EPYC).", "r²SCAN+rVV10 relaxation of a slab in our DFT code, 3 runs (90 to 210 atoms): 77 to 1,028 s each on 16 vCPUs (AMD EPYC, Intel Xeon).", "r²SCAN+rVV10 single point of a slab in our DFT code, 3 runs (90 to 210 atoms): 77 to 618 s each on 16 vCPUs (AMD EPYC, Intel Xeon)."]}